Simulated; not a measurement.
{"formula": "Eu2RhH7", "space_group": "C2/c", "property": "orbital make-up of the electronic states", "method": {"name": "r²SCAN, with Löwdin's projections of the states", "program": "our DFT code", "known_error": "In our tests on 61 crystals, our DFT code and VASP agreed within 0.05 eV on a centre and 1 point on a share nine times in ten, but another choice of orbitals often changes a share by 10 to 60% of itself, and typically moves a centre by 0.1 eV, or by 0.3 for an early metal's d and 0.7 for a metal's p."}, "notes": ["Our DFT code projects the states on free atoms' orbitals, made orthogonal by Löwdin's method, and our own script averages over energy, so counts and shares are approximate.", "A shell's centre is the mean energy of the middle 80% of its filled states, over all its element's atoms, and its marks are the means around their 10% and 90% points. Its count includes its share of the bonds, so a formally empty shell has one too.", "Energies are from the Fermi level, and states are counted down to −12 eV, or −17 for Eu 5d. A shell may have gaps between its marks, so its centre is a mean and needn't be a level. Weight in a distant band can pull a mark far out, and the centre too.", "Densities of states are of both spins, and are converged to about 5%, except beside narrow peaks and in dips. Those at the Fermi level are averaged over about 0.1 eV, so beside a steep edge they take in its tail.", "The rest of the states lies in shells that aren't named, such as most elements' outer s, or in no orbital, as between the atoms. Most metals' empty p shells aren't projected on, so their neighbours' counts and shares take in part of that weight.", "The d shell of Eu is wide enough to take in part of the neighbours' states, so its weight in the filled states and at the Fermi level can be too high.", "These states are calculated without spin–orbit coupling, which would split Eu 4f.", "The remaining notes are on the crystal's structure and ground state.", "r²SCAN can make the volume of a compound of divalent Eu 5% too small.", "r²SCAN can choose the wrong magnetic order in a metal."], "caution": "Some of these results are doubtful; see the notes after them.", "values": {"filled_shells": {"Eu 5d": {"electrons_per_atom": 1.4, "centre_eV": -4.54, "lower_mark_eV": -7.1, "upper_mark_eV": -2.4}, "Eu 4f": {"electrons_per_atom": 6.9, "centre_eV": -0.26, "lower_mark_eV": -0.4, "upper_mark_eV": -0.2}, "Rh 4d": {"electrons_per_atom": 8.2, "centre_eV": -4.31, "lower_mark_eV": -7.0, "upper_mark_eV": -3.3}, "H 1s": {"electrons_per_atom": 1.1, "centre_eV": -5.06, "lower_mark_eV": -7.4, "upper_mark_eV": -3.4}}, "states_at_the_fermi_level_per_eV_per_atom": 0.11, "mean_states_per_eV_per_atom_in_ranges_from_the_fermi_level": {"−1.5 to 0 eV": 0.93, "−0.3 to 0 eV": 3.25, "0 to 0.3 eV": 0.12, "0 to 1.5 eV": 0.19}, "shares_at_the_fermi_level_percent": {"Eu 4f": 89, "Eu 5d": 6, "Rh 4d": 3, "H 1s": 2, "the rest": 1}, "states_at_the_fermi_level_per_eV_per_atom_of_its_element": {"Eu 5d": 0.03, "Eu 4f": 0.48, "Rh 4d": 0.028, "H 1s": 0.003}}, "structure": {"cell": {"a": 13.265, "b": 9.396, "c": 7.865, "beta": 114.11}, "sites": [["Eu", "8f", 0.0958, 0.17, 0.0269], ["Eu", "8f", 0.1406, 0.4294, 0.473], ["Rh", "8f", 0.1698, 0.1469, 0.6958], ["H", "8f", 0.0536, 0.4014, 0.128], ["H", "8f", 0.077, 0.0414, 0.7195], ["H", "8f", 0.0968, 0.1517, 0.4655], ["H", "8f", 0.0995, 0.2895, 0.7227], ["H", "8f", 0.2344, 0.2511, 0.329], ["H", "8f", 0.2391, 0.0046, 0.681], ["H", "8f", 0.2469, 0.1428, 0.923]], "relaxed_in": "r²SCAN", "starting_structure": "a guess, made by putting other elements into another crystal's structure, and relaxing or resizing it with learned potentials"}, "ground_state": {"method": "r²SCAN", "program": "our DFT code", "energy_above_hull_meV_per_atom": 0, "magnetic_order": "ferromagnetic"}, "notes_on_the_results": {"notes": ["Averaged over about 0.1 eV, the curve that gives the ranges' means has 0.211 at its own Fermi level, so the figures at the Fermi level depend much on how the states are smeared and sampled.", "Within 1.5 eV of the Fermi level the density of states, per eV and atom and averaged over about 0.1 eV, is highest (5.35) at −0.25 eV. It stays above half of that from −0.38 to −0.12 eV. Unaveraged, it is under 0.002, as in a gap or a very light band, from about −2.88 to −0.47 eV.", "The remaining notes are on the crystal's structure and ground state.", "r²SCAN puts europium's filled 4f states too high, which often closes a gap, and then makes its magnetic order unreliable. In that functional the crystal's electrons nearly fill whole bands, so the real one may well be a semiconductor."]}, "run_times": {"this_property": ["Our DFT code, r²SCAN single point with density of states (40 atoms, 5×5×5 k-mesh, 9×9×9 k-mesh for the density of states, spin-polarised): 8.1 min on 16 vCPUs (Intel Xeon)."]}}